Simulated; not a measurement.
{"series": "Thermal ALD on D0₂₃-ZrAl₃(110) from ZrBr4", "what_changes": "the co-reactant", "about": "These values are gathered from the members' own records, and the series may have further members that aren't given here. A pair of members is compared in the methods that have both. The methods disagree on it if two put it in opposite orders, each by more than any stated margin, and it's otherwise too close to tell if one is within that margin. Signs are counted likewise. A percentage is null where the mean size is within the margin. Agreement between methods doesn't show that they're right.", "quantities": [{"quantity": "the lowest temperature at which the film grows, limited or not, in K", "methods_and_checks": ["Our own mean-field simulations of thermal ALD on one face of the film, every 25 °C from 50 to 650 °C, with rate constants from plane-wave DFT: rev-vdW-DF2's structures and vibrations, and each functional's single points. Doses are 10 Pa of the precursor for 2 s and 100 Pa of each co-reactant for 10 s. optB88-vdW is close kin to rev-vdW-DF2, and RPBE has no dispersion, which can give a molecule a false barrier to landing. The model has only the film's own surface and buries free carbon only where a quantity says so, so it can miss the decomposition that ends a real window. It assumes that by-products never return, so that an uphill cycle can run, that a dose of Si or B limits itself, and that just one layer of a compound film can react in a cycle, and mixes freely. It also assumes that H and a co-reactant's own species don't crowd the precursor's, though in DFT's layers they do. Many windows rest on that, so a note gives rev-vdW-DF2's value with shared crowding where it differs. Each cycle has its own list of steps, whose choice can change a carbon-bearing precursor's growth hundreds of times, and decide whether there is any. A full layer can jam, since a step's products need their whole size in it, which can give a false lack of growth. Growth can be very sensitive to those sizes: making one residue 7% smaller cut one cycle's a hundredfold, and giving fragments that differ only in H their own sizes, in place of one, moved some onsets by over 200 K, in several functionals alike. Growth counts as the film's where it's near its composition, the precursor doesn't go on depositing with its residues, and no one foreign solid stays favoured, with over one atom a nm² of its foreign elements on the face, through all the doses (in unlimited growth, the precursor's) of the last cycle, or of most of the last ones where they swing. One usually is after some dose, so a real film may be impure. Growth doesn't count as self-limited where a longer dose of the precursor, or of a co-reactant with Al or Zn, was found to raise the deposit steeply, to several layers. All four functionals put every checked deposition from a halide, a carbonyl or RuO4 too far uphill, by about half of its enthalpy's mean size, so a lack of growth, or etching, may be false even where they agree. This model missed our pass mark against published processes (70% of each outcome right, and temperatures within 50 K, better than guessing their median and 75% in order). So did an earlier version, whose cases guided its changes. It ran at its own doses, on flat faces, and is fitted to no case, but wasn't built blind to any. Growth counted, self-limited or not, at any temperature that the paper tried, unless one foreign solid stayed favoured. The figures are rev-vdW-DF2's. Its new cases are too few for a pass. Of 6 processes that grew the metal, it grew it in 3, but all of those are just old cases with one more dose. In 6 that grew an oxide or a nitride, it grew no metal, but nothing else either. For 7 precursors, its temperatures of decomposition were a mean 219 K from the published ones (42% of the absolute temperature; +162 K with its sign), or 120 K (23%; +40 K) if their carbon can become graphite, against 85 K for guessing their median. Many of the published ones are only upper bounds, and one is disputed. On the old cases, which are no test of the changes, it grew the metal in 19 of the 24 that did (RPBE in 4, and rev-vdW-DF2 in 2 if every adsorbate crowds every other), and wrongly in 3 of the 11 that didn't. It was off by 78 K (16%; +58 K) in 18 lowest reported temperatures of growth, against 47 K for guessing, and by 267 K (50%; +255 K) in 8 of decomposition, or 126 K (24%; +37 K) with graphite, against 86 K. Temperatures outside 50 to 650 °C count as those ends, and without graphite 9 of the 15 precursors didn't decompose below 650 °C. Most of the processes that grew the metal burn the ligands of Ru, Rh or Ir, and none confirms the model's growth from a chloride, or of a silicide or an aluminide. The model also missed our pass mark on published processes for Co, Cu, Ni, Pt, W and four nitrides, with no silicide or aluminide among them. They were listed beforehand, but the model was then changed after runs on closely related cycles, and a few weren't calculated. In rev-vdW-DF2 it grew the metal in 13 of 15 that did (7 if every adsorbate crowds every other, and 4 in RPBE), though two of those were only a Cu precursor's own decomposition. The count stayed at 13 until more of nitrogen's steps were added, which made it 14, but that came after these results had been seen, so the gain is no test. It grew the metal in just 2 of 12 more that had been set aside as poorer tests. It grew a conducting nitride in 2 of 10 that did, and only from 450 °C. Of 28 that gave an oxide, another nitride or nothing, it wrongly grew the conductor in 11 (4 with that crowding), and nothing in 14. With O₂ or O₃ as the only co-reactant, all 12 processes of Co, Cu, Ni and W really gave oxides, but it gave the metal in 7. It was off by a mean 122 K (23% of the absolute temperature; +89 K with its sign) in 11 lowest reported temperatures of growth, most of all on the nitrides, against 79 K for guessing their median. In 11 temperatures of decomposition, many only bounds and none on Cu or Ni, it was off by 264 K (51%; +264 K), or 135 K (26%; +84 K) with graphite, against 66 K. Those figures count as 650 °C the 2 that didn't grow below that, and the 7 that didn't decompose (1 with graphite)."], "members": [{"member": "Al(C2H5)3", "note": "None up to 923 K in rev-vdW-DF2, r²SCAN+rVV10 and optB88-vdW. The cycles already deposit from 523 K in rev-vdW-DF2 (solid ZrC), 573 K in r²SCAN+rVV10 (solid ZrC), 398 K in optB88-vdW (solid ZrC) and 523 K in RPBE (solid C), and only the favouring of that solid keeps this from counting. How much of it would form wasn't calculated. In rev-vdW-DF2 at 350 to 400 °C a dose converts or removes nearly all of the main solid in the one layer within reach, so with a deeper reach it might go on.", "RPBE": 573.0}, {"member": "Al(CH3)2Cl and then H2", "note": "None up to 923 K in r²SCAN+rVV10 and optB88-vdW. With shared crowding, none. The cycles already deposit from 548 K in rev-vdW-DF2 (solid ZrC) and 548 K in r²SCAN+rVV10 (solid C), and only the favouring of that solid keeps this from counting. How much of it would form wasn't calculated. No calculated solid limits how fast AlHCl2 can leave, so that volatility is assumed. Up to 400 °C the film is etched as ZrCl4 in only some functionals (275 to 400 °C in optB88-vdW; 275 to 325 °C in RPBE), so that may be their error. In rev-vdW-DF2 at 350 to 400 °C a dose converts or removes nearly all of the main solid in the one layer within reach, so with a deeper reach it might go on.", "rev-vdW-DF2": 723.0, "RPBE": 623.0}, {"member": "Al(CH3)3", "note": "None up to 923 K in rev-vdW-DF2, r²SCAN+rVV10 and optB88-vdW. The cycles already deposit from 523 K in rev-vdW-DF2 (solid ZrC), 548 K in r²SCAN+rVV10 (solid ZrC), 548 K in optB88-vdW (solid ZrC) and 548 K in RPBE (solid ZrC), and only the favouring of that solid keeps this from counting. How much of it would form wasn't calculated. In rev-vdW-DF2 at 375 to 400 °C a dose converts or removes nearly all of the main solid in the one layer within reach, so with a deeper reach it might go on.", "RPBE": 573.0}, {"member": "Al(CH3)3 and then H2", "note": "None up to 923 K in r²SCAN+rVV10 and optB88-vdW. The cycles already deposit from 548 K in rev-vdW-DF2 (solid ZrC), 523 K in r²SCAN+rVV10 (solid ZrC) and 648 K in optB88-vdW (solid ZrC), and only the favouring of that solid keeps this from counting. How much of it would form wasn't calculated. In rev-vdW-DF2 at 300 and 350 to 400 °C a dose converts or removes nearly all of the main solid in the one layer within reach, so with a deeper reach it might go on.", "rev-vdW-DF2": 723.0, "RPBE": 623.0}, {"member": "Al(CH3CH(CH2)CH3)3", "note": "None up to 923 K in rev-vdW-DF2, r²SCAN+rVV10 and optB88-vdW. In rev-vdW-DF2 at 300 to 400 °C a dose converts or removes nearly all of the main solid in the one layer within reach, so with a deeper reach it might go on.", "RPBE": 448.0}, {"member": "Al(N(CH3)2)3 and then H2", "note": "None up to 923 K in rev-vdW-DF2, r²SCAN+rVV10 and optB88-vdW. In rev-vdW-DF2 and r²SCAN+rVV10 it may lie at a temperature above 673 K whose equations couldn't be integrated. With shared crowding, 873 K. The cycles already deposit from 498 K in rev-vdW-DF2 (solid AlN), 523 K in r²SCAN+rVV10 (solid ZrC) and 473 K in optB88-vdW (solid ZrC), and only the favouring of that solid keeps this from counting. How much of it would form wasn't calculated. In rev-vdW-DF2 the equations couldn't be integrated at some temperatures up to 400 °C, which count as giving no growth. In rev-vdW-DF2 at 350 °C a dose converts or removes nearly all of the main solid in the one layer within reach, so with a deeper reach it might go on. Near or below the simulated amounts of N*, DFT's layers rebuild the face or react, so their saturation is unsure, and a real face may go on reacting.", "RPBE": 473.0}, {"member": "AlCl3 and then H2", "note": "None up to 923 K in rev-vdW-DF2, r²SCAN+rVV10, optB88-vdW and RPBE. In rev-vdW-DF2 at 325 to 400 °C a dose converts or removes nearly all of the main solid in the one layer within reach, so with a deeper reach it might go on."}, {"member": "AlH3(N(CH3)3)", "note": "None up to 923 K in rev-vdW-DF2, r²SCAN+rVV10, optB88-vdW and RPBE. No calculated solid limits how fast AlH2Br, AlHBr2 and AlH3 can leave, so that volatility is assumed. In rev-vdW-DF2 at 300 to 400 °C a dose converts or removes nearly all of the main solid in the one layer within reach, so with a deeper reach it might go on."}, {"member": "AlI3 and then H2", "note": "None up to 923 K in rev-vdW-DF2, r²SCAN+rVV10, optB88-vdW and RPBE. In rev-vdW-DF2 at 350 to 400 °C a dose converts or removes nearly all of the main solid in the one layer within reach, so with a deeper reach it might go on. Near or below the simulated amounts of I*, DFT's layers rebuild the face or react, so their saturation is unsure, and a real face may go on reacting."}], "agreement": {"RPBE against rev-vdW-DF2": {"on_each_member's_sign": {"agree": 2, "disagree": 0}, "on_each_pair's_order": {"agree": 0, "disagree": 0, "too_close_to_tell": 1}, "mean_difference": -100.0, "mean_absolute_difference_as_percent_of_the_mean_size": 13.8, "mean_absolute_difference_in_changes_between_members_as_percent_of_their_mean_size": null}}}, {"quantity": "the width of the film's window of self-limited growth up to 400 °C, in K (25 for each temperature in it)", "methods_and_checks": ["Our own mean-field simulations of thermal ALD on one face of the film, every 25 °C from 50 to 650 °C, with rate constants from plane-wave DFT: rev-vdW-DF2's structures and vibrations, and each functional's single points. Doses are 10 Pa of the precursor for 2 s and 100 Pa of each co-reactant for 10 s. optB88-vdW is close kin to rev-vdW-DF2, and RPBE has no dispersion, which can give a molecule a false barrier to landing. The model has only the film's own surface and buries free carbon only where a quantity says so, so it can miss the decomposition that ends a real window. It assumes that by-products never return, so that an uphill cycle can run, that a dose of Si or B limits itself, and that just one layer of a compound film can react in a cycle, and mixes freely. It also assumes that H and a co-reactant's own species don't crowd the precursor's, though in DFT's layers they do. Many windows rest on that, so a note gives rev-vdW-DF2's value with shared crowding where it differs. Each cycle has its own list of steps, whose choice can change a carbon-bearing precursor's growth hundreds of times, and decide whether there is any. A full layer can jam, since a step's products need their whole size in it, which can give a false lack of growth. Growth can be very sensitive to those sizes: making one residue 7% smaller cut one cycle's a hundredfold, and giving fragments that differ only in H their own sizes, in place of one, moved some onsets by over 200 K, in several functionals alike. Growth counts as the film's where it's near its composition, the precursor doesn't go on depositing with its residues, and no one foreign solid stays favoured, with over one atom a nm² of its foreign elements on the face, through all the doses (in unlimited growth, the precursor's) of the last cycle, or of most of the last ones where they swing. One usually is after some dose, so a real film may be impure. Growth doesn't count as self-limited where a longer dose of the precursor, or of a co-reactant with Al or Zn, was found to raise the deposit steeply, to several layers. All four functionals put every checked deposition from a halide, a carbonyl or RuO4 too far uphill, by about half of its enthalpy's mean size, so a lack of growth, or etching, may be false even where they agree. This model missed our pass mark against published processes (70% of each outcome right, and temperatures within 50 K, better than guessing their median and 75% in order). So did an earlier version, whose cases guided its changes. It ran at its own doses, on flat faces, and is fitted to no case, but wasn't built blind to any. Growth counted, self-limited or not, at any temperature that the paper tried, unless one foreign solid stayed favoured. The figures are rev-vdW-DF2's. Its new cases are too few for a pass. Of 6 processes that grew the metal, it grew it in 3, but all of those are just old cases with one more dose. In 6 that grew an oxide or a nitride, it grew no metal, but nothing else either. For 7 precursors, its temperatures of decomposition were a mean 219 K from the published ones (42% of the absolute temperature; +162 K with its sign), or 120 K (23%; +40 K) if their carbon can become graphite, against 85 K for guessing their median. Many of the published ones are only upper bounds, and one is disputed. On the old cases, which are no test of the changes, it grew the metal in 19 of the 24 that did (RPBE in 4, and rev-vdW-DF2 in 2 if every adsorbate crowds every other), and wrongly in 3 of the 11 that didn't. It was off by 78 K (16%; +58 K) in 18 lowest reported temperatures of growth, against 47 K for guessing, and by 267 K (50%; +255 K) in 8 of decomposition, or 126 K (24%; +37 K) with graphite, against 86 K. Temperatures outside 50 to 650 °C count as those ends, and without graphite 9 of the 15 precursors didn't decompose below 650 °C. Most of the processes that grew the metal burn the ligands of Ru, Rh or Ir, and none confirms the model's growth from a chloride, or of a silicide or an aluminide. The model also missed our pass mark on published processes for Co, Cu, Ni, Pt, W and four nitrides, with no silicide or aluminide among them. They were listed beforehand, but the model was then changed after runs on closely related cycles, and a few weren't calculated. In rev-vdW-DF2 it grew the metal in 13 of 15 that did (7 if every adsorbate crowds every other, and 4 in RPBE), though two of those were only a Cu precursor's own decomposition. The count stayed at 13 until more of nitrogen's steps were added, which made it 14, but that came after these results had been seen, so the gain is no test. It grew the metal in just 2 of 12 more that had been set aside as poorer tests. It grew a conducting nitride in 2 of 10 that did, and only from 450 °C. Of 28 that gave an oxide, another nitride or nothing, it wrongly grew the conductor in 11 (4 with that crowding), and nothing in 14. With O₂ or O₃ as the only co-reactant, all 12 processes of Co, Cu, Ni and W really gave oxides, but it gave the metal in 7. It was off by a mean 122 K (23% of the absolute temperature; +89 K with its sign) in 11 lowest reported temperatures of growth, most of all on the nitrides, against 79 K for guessing their median. In 11 temperatures of decomposition, many only bounds and none on Cu or Ni, it was off by 264 K (51%; +264 K), or 135 K (26%; +84 K) with graphite, against 66 K. Those figures count as 650 °C the 2 that didn't grow below that, and the 7 that didn't decompose (1 with graphite)."], "members": [{"member": "Al(C2H5)3", "note": "In rev-vdW-DF2 at 350 to 400 °C a dose converts or removes nearly all of the main solid in the one layer within reach, so with a deeper reach it might go on.", "rev-vdW-DF2": 0.0, "r²SCAN+rVV10": 0.0, "optB88-vdW": 0.0, "RPBE": 0.0}, {"member": "Al(CH3)2Cl and then H2", "note": "No calculated solid limits how fast AlHCl2 can leave, so that volatility is assumed. Up to 400 °C the film is etched as ZrCl4 in only some functionals (275 to 400 °C in optB88-vdW; 275 to 325 °C in RPBE), so that may be their error. In rev-vdW-DF2 at 350 to 400 °C a dose converts or removes nearly all of the main solid in the one layer within reach, so with a deeper reach it might go on.", "rev-vdW-DF2": 0.0, "r²SCAN+rVV10": 0.0, "optB88-vdW": 0.0, "RPBE": 0.0}, {"member": "Al(CH3)3", "note": "In rev-vdW-DF2 at 375 to 400 °C a dose converts or removes nearly all of the main solid in the one layer within reach, so with a deeper reach it might go on.", "rev-vdW-DF2": 0.0, "r²SCAN+rVV10": 0.0, "optB88-vdW": 0.0, "RPBE": 0.0}, {"member": "Al(CH3)3 and then H2", "note": "In rev-vdW-DF2 at 300 and 350 to 400 °C a dose converts or removes nearly all of the main solid in the one layer within reach, so with a deeper reach it might go on.", "rev-vdW-DF2": 0.0, "r²SCAN+rVV10": 0.0, "optB88-vdW": 0.0}, {"member": "Al(CH3CH(CH2)CH3)3", "note": "In rev-vdW-DF2 at 300 to 400 °C a dose converts or removes nearly all of the main solid in the one layer within reach, so with a deeper reach it might go on.", "rev-vdW-DF2": 0.0, "r²SCAN+rVV10": 0.0, "optB88-vdW": 0.0, "RPBE": 0.0}, {"member": "Al(N(CH3)2)3 and then H2", "note": "In rev-vdW-DF2 the equations couldn't be integrated at some temperatures up to 400 °C, which count as giving no growth. In rev-vdW-DF2 at 350 °C a dose converts or removes nearly all of the main solid in the one layer within reach, so with a deeper reach it might go on. Near or below the simulated amounts of N*, DFT's layers rebuild the face or react, so their saturation is unsure, and a real face may go on reacting.", "rev-vdW-DF2": 0.0, "r²SCAN+rVV10": 0.0, "optB88-vdW": 0.0, "RPBE": 0.0}, {"member": "AlCl3 and then H2", "note": "In rev-vdW-DF2 at 325 to 400 °C a dose converts or removes nearly all of the main solid in the one layer within reach, so with a deeper reach it might go on.", "rev-vdW-DF2": 0.0, "r²SCAN+rVV10": 0.0, "optB88-vdW": 0.0, "RPBE": 0.0}, {"member": "AlH3(N(CH3)3)", "note": "No calculated solid limits how fast AlH2Br, AlHBr2 and AlH3 can leave, so that volatility is assumed. In rev-vdW-DF2 at 300 to 400 °C a dose converts or removes nearly all of the main solid in the one layer within reach, so with a deeper reach it might go on.", "rev-vdW-DF2": 0.0, "r²SCAN+rVV10": 0.0, "optB88-vdW": 0.0, "RPBE": 0.0}, {"member": "AlI3 and then H2", "note": "In rev-vdW-DF2 at 350 to 400 °C a dose converts or removes nearly all of the main solid in the one layer within reach, so with a deeper reach it might go on. Near or below the simulated amounts of I*, DFT's layers rebuild the face or react, so their saturation is unsure, and a real face may go on reacting.", "rev-vdW-DF2": 0.0, "r²SCAN+rVV10": 0.0, "optB88-vdW": 0.0, "RPBE": 0.0}]}]}